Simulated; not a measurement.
{"title": "Ordered monolayers of R–PO(OH)₂ (R = butyl) on bare Ta(110)", "method": "Plane-wave PAW DFT in VASP 6.6.1, at 0 K with no vibrations. rev-vdW-DF2 relaxed the structures, and r²SCAN+rVV10, optB88-vdW and BEEF-vdW are single points on those. The three vdW-DFs use VASP's recommended PAW datasets at 500 eV, and r²SCAN+rVV10 harder ones at 600 eV. The single points have real-space projectors, a dipole correction and on a metal a finer mesh of k-points than the relaxations. Smearing is Gaussian, of 0.15 eV on a metal and otherwise 0.03, and energies are extrapolated to none. At each density, rigid molecules with extended chains were packed from random starts, the learned potential PET-MAD-S with D3 relaxed and varied the best of those, and DFT relaxed the lowest few. The free molecule is the lowest of up to four conformers, with its chain extended. A second search on the potential began from the lowest arrangements of the heads and their protons that it had found with ethyl tails. Where a layer seemed to lie too high it had a further start, which was built from a like layer with another tail or on a like face, or came from a longer search on the potential.", "known_errors": "This kind of calculation missed our marks against measured monolayers, each of which was compared at its measured density, or else at the one with the lowest energy per molecule. For 33 layers the change of work function was off by 0.5 to 0.6 eV (69 to 87%, by the functional), mostly too negative, which is about as poor as guessing one value. Only 8 of those were measured from a clean face, and there rev-vdW-DF2 was off by 0.4 eV (56%). The tilts of 22 were off by 23° (109%), mostly too large. The thicknesses of 13 were off by 18%, and the densities of 18 by 19%, both mostly too small. The energies are unchecked. A second, harder search of 55 random layers found a packing over 0.1 eV lower for 3 of them, by up to 0.3 eV (16%). It moved their changes of work function, which depend strongly on the packing, by about 0.14 eV (12%) on average, and by up to 1.6 eV. Finer k-points moved 16 layers' energies by at most 0.02 eV (0.3% on average). The layer is a perfect crystal with at most three molecules in its cell, on a flat face. So small a cell can space the heads unevenly, which overstates a layer's crowding. A real layer has disordered chains, domains and pinholes, and may rebuild the face, as thiolates do on Cu, Ag and Au by binding adatoms. The search started from the stated form of the head, with acidic protons free to move, so another form may be lower. No barrier to forming the layer, or to its falling apart, was calculated. The energies leave out the entropy that a gas loses on binding, and any solvent, so they don't by themselves say which density forms. ", "face": {"name": "bare Ta(110)", "made": "The slab was cut from the bulk crystal, with 4 atomic layers. The lowest 2 are held at the bulk's places. It keeps the lattice constants of r²SCAN+rVV10, and was relaxed again in each layer's own cell."}, "molecule": {"formula": "C₄H₁₁O₃P", "smiles": "OP(=O)(O)CCCC", "R": "butyl"}, "equation": "R–PO(OH)₂ → RPO₃H* + ½ H₂", "notation": "* marks what is on the face, and a negative energy is downhill from the clean face and the gas. A tilt is from the face's normal, and the thickness runs from the clean face's highest atom to each molecule's highest, both other than H, and is averaged over the cell's molecules. The change of work function is that of the vacuum level over the face, against that under the slab.", "layers": [{"molecules_per_nm²": 5.21, "area_per_molecule_Å²": 19.2, "molecules_in_the_cell": 2, "k_points": "5×9", "energy_of_the_equation_per_molecule_eV": {"rev-vdW-DF2": -3.2, "r²SCAN+rVV10": -3.48, "optB88-vdW": -3.46, "BEEF-vdW": -2.59}, "energy_per_area_in_rev-vdW-DF2_eV_per_nm²": -16.7, "change_of_work_function_eV": {"rev-vdW-DF2": -2.8, "r²SCAN+rVV10": -3.0, "optB88-vdW": -2.77, "BEEF-vdW": -2.73}, "work_function_of_the_clean_slab_eV": {"rev-vdW-DF2": 5.0, "r²SCAN+rVV10": 5.0, "optB88-vdW": 4.99, "BEEF-vdW": 5.01}, "tilt_of_each_tail_degrees": [26, 22], "thickness_Å": 7.9, "gauche_bonds_within_the_cell's_tails": 0, "each_molecule's_bonds_to_the_face_Å": ["O–Ta 2.20, O–Ta 2.21", "O–Ta 2.23, O–Ta 2.27, O–Ta 2.34, O–Ta 2.35"], "packings_relaxed_with_the_potential": 236, "DFT's_other_packings_above_it_eV_per_molecule": [0.12, 0.13, 0.2, 0.2, 0.27]}, {"molecules_per_nm²": 4.35, "area_per_molecule_Å²": 23.0, "molecules_in_the_cell": 1, "k_points": "8×10", "energy_of_the_equation_per_molecule_eV": {"rev-vdW-DF2": -3.31, "r²SCAN+rVV10": -3.54, "optB88-vdW": -3.59, "BEEF-vdW": -2.94}, "energy_per_area_in_rev-vdW-DF2_eV_per_nm²": -14.4, "change_of_work_function_eV": {"rev-vdW-DF2": -2.5, "r²SCAN+rVV10": -2.7, "optB88-vdW": -2.45, "BEEF-vdW": -2.43}, "work_function_of_the_clean_slab_eV": {"rev-vdW-DF2": 5.03, "r²SCAN+rVV10": 5.01, "optB88-vdW": 4.99, "BEEF-vdW": 5.01}, "tilt_of_each_tail_degrees": [37], "thickness_Å": 7.6, "gauche_bonds_within_the_cell's_tails": 0, "each_molecule's_bonds_to_the_face_Å": ["O–Ta 2.10, O–Ta 2.16"], "packings_relaxed_with_the_potential": 236, "DFT's_other_packings_above_it_eV_per_molecule": [0.04, 0.07]}, {"molecules_per_nm²": 3.72, "area_per_molecule_Å²": 26.8, "molecules_in_the_cell": 2, "k_points": "4×9", "energy_of_the_equation_per_molecule_eV": {"rev-vdW-DF2": -3.35, "r²SCAN+rVV10": -3.63, "optB88-vdW": -3.58, "BEEF-vdW": -2.88}, "energy_per_area_in_rev-vdW-DF2_eV_per_nm²": -12.5, "change_of_work_function_eV": {"rev-vdW-DF2": -2.41, "r²SCAN+rVV10": -2.59, "optB88-vdW": -2.38, "BEEF-vdW": -2.35}, "work_function_of_the_clean_slab_eV": {"rev-vdW-DF2": 4.98, "r²SCAN+rVV10": 5.0, "optB88-vdW": 4.98, "BEEF-vdW": 5.0}, "tilt_of_each_tail_degrees": [52, 39], "thickness_Å": 7.0, "gauche_bonds_within_the_cell's_tails": 0, "each_molecule's_bonds_to_the_face_Å": ["O–Ta 2.27, O–Ta 2.27, O–Ta 2.29, O–Ta 2.31", "O–Ta 2.17, O–Ta 2.19"], "packings_relaxed_with_the_potential": 234, "DFT's_other_packings_above_it_eV_per_molecule": [0.07, 0.11, 0.13, 0.15, 0.15]}], "between_the_densities": {"molecules_per_nm²_with_the_lowest_energy_per_molecule": {"rev-vdW-DF2": 3.72, "r²SCAN+rVV10": 3.72, "optB88-vdW": 4.35, "BEEF-vdW": 4.35}, "one_density_is_within_0.05_eV_of_the_lowest_in_every_method": false, "energy_of_each_added_molecule_eV": {"from 3.72 to 4.35 per nm²": {"rev-vdW-DF2": -3.1, "r²SCAN+rVV10": -3.0, "optB88-vdW": -3.7, "BEEF-vdW": -3.3}, "from 4.35 to 5.21 per nm²": {"rev-vdW-DF2": -2.7, "r²SCAN+rVV10": -3.2, "optB88-vdW": -2.8, "BEEF-vdW": -0.9}}, "note": "An added molecule's energy is a small difference between two layers, which magnifies their errors several times."}, "structure_of_one_layer": {"molecules_per_nm²": 4.35, "cell_Å": [[4.754, 2.689, 0.0], [-3.803, 2.689, 0.0], [0.0, 0.0, 36.0]], "atoms_Å": ["Ta 0.95 1.34 1.00 held", "Ta 1.90 2.69 3.33 held", "Ta -1.90 1.34 5.66", "Ta -0.97 2.67 8.10", "Ta 0.00 4.03 1.00 held", "Ta 0.00 0.00 3.33 held", "Ta 0.96 1.37 5.65", "Ta 1.90 2.69 8.13", "Ta -1.90 1.34 1.00 held", "Ta -0.95 2.69 3.33 held", "Ta -0.02 4.01 5.65", "Ta -0.00 -0.00 7.73", "O 1.72 2.82 10.22", "P 0.49 2.36 11.01", "O -0.86 2.53 10.25", "O 0.70 0.85 11.45", "C 0.33 3.33 12.51", "C 1.56 3.34 13.42", "C 1.39 4.34 14.57", "C 2.58 4.38 15.53", "H 1.47 0.40 10.98", "H -0.57 2.97 13.04", "H 0.11 4.35 12.15", "H 2.45 3.61 12.83", "H 1.74 2.33 13.82", "H 0.47 4.09 15.13", "H 1.21 5.34 14.14", "H 2.42 5.12 16.33", "H 2.74 3.40 16.00", "H 3.51 4.64 15.00"]}, "run_times": ["rev-vdW-DF2 relaxation of a molecule in VASP, with the learned potential PET-MAD-S choosing the steps, 4 runs (19 atoms): 325 to 1,616 s each on 32 vCPUs (AMD EPYC).", "single points of a molecule in VASP, in rev-vdW-DF2, optB88-vdW, BEEF-vdW (19 atoms): 177 s on 32 vCPUs (Intel Xeon).", "single points of a molecule in VASP, in r²SCAN+rVV10 (19 atoms): 283 s on 32 vCPUs (AMD EPYC).", "rev-vdW-DF2 relaxation of a molecule in VASP, with the learned potential PET-MAD-S choosing the steps (2 atoms): 160 s on 8 vCPUs (AMD EPYC).", "single points of a molecule in VASP, in rev-vdW-DF2, optB88-vdW, BEEF-vdW (2 atoms): 206 s on 8 vCPUs (AMD EPYC).", "single points of a molecule in VASP, in r²SCAN+rVV10 (2 atoms): 183 s on 8 vCPUs (AMD EPYC).", "search over packings with the learned potential PET-MAD-S and D3, 12 runs (44 to 64 atoms): 200 to 520 s each on 32 vCPUs (AMD EPYC, Intel Xeon).", "rev-vdW-DF2 relaxation in VASP, with the learned potential PET-MAD-S choosing the steps, 12 runs (56 to 64 atoms): 953 to 2,816 s each on 32 vCPUs (AMD EPYC, Intel Xeon).", "rev-vdW-DF2 relaxation in VASP, with the learned potential PET-MAD-S choosing the steps, 9 runs (12 to 30 atoms): 459 to 2,226 s each on 16 vCPUs (AMD EPYC, Intel Xeon).", "single points in VASP, in rev-vdW-DF2, optB88-vdW, BEEF-vdW, 2 runs (56 to 64 atoms): 2,300 to 3,376 s each on 32 vCPUs (AMD EPYC).", "single points in VASP, in r²SCAN+rVV10, 6 runs (12 to 64 atoms): 2,041 to 5,908 s each on 32 vCPUs (AMD EPYC, Intel Xeon).", "single points in VASP, in rev-vdW-DF2, with spin, 2 runs (56 to 64 atoms): 562 to 1,087 s each on 32 vCPUs (AMD EPYC, Intel Xeon).", "single points in VASP, in rev-vdW-DF2, optB88-vdW, BEEF-vdW, 4 runs (12 to 30 atoms): 1,430 to 3,820 s each on 16 vCPUs (AMD EPYC).", "search over packings with the learned potential PET-MAD-S and D3, 6 runs (24 to 30 atoms): 95 to 249 s each on 16 vCPUs (AMD EPYC, Intel Xeon).", "single points in VASP, in rev-vdW-DF2, with spin (30 atoms): 689 s on 16 vCPUs (AMD EPYC)."]}